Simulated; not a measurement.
{"property": "the segregation of a surface solute to a step, and its effect on the step's energy", "crystal": "fcc Cu", "terrace": "(111)", "step": "the A step (close-packed, with a square microfacet)", "guest": "Mo", "series": ["Solutes at the A step (close-packed, with a square microfacet) on Cu(111), by the guest", "Mo as a solute at steps, by the surface and its step"], "method": "Plane-wave PAW DFT in VASP 6.6.1, in r²SCAN+rVV10, PBEsol and RPBE, with the datasets Cu and Mo_pv (made for PBE), a cutoff of 400 eV and 0.3 eV of first-order Methfessel–Paxton smearing, from which the energies are extrapolated to none. In rVV10, b is 11.95. PBEsol relaxed the atoms, keeping their symmetry, until no force passed 0.019 eV/Å, with rough real-space projectors and 8 k-points in the whole zone. Each method's energy is a single point on that structure, stretched to the method's own bulk lattice, on 21 k-points in PBEsol and as dense a mesh in the others. The guest began with 6 μB (shared over all its dataset's valence electrons) in every run, with collinear spins, from a density without spin. The guest's moment is that within its PAW sphere. There is no spin–orbit, zero-point or thermal term. No reconstruction was tried, though some real faces and edges have one. The slab is a (557) vicinal face of 84 atoms, about 5 layers thick with its lowest 42 atoms held, whose terraces are 12.4 Å wide. It has one guest in each 7.6 Å along the steps. All sites share that cell and k-mesh, and the single points have a dipole correction.", "definitions": "The guest took the place of one Cu atom in the top layer: in the terrace's middle, in the step's edge, or in its foot, which is the lower terrace's first bare row. It was also added against the step, where the next row would begin, and in each sort of hollow in the terrace's middle. Those slabs have one more Cu atom, which is counted at the bulk metal's energy, as if it came from a kink. Deeper sites, kinks and pairs of guests weren't tried, and any of them may lie lower. The binding is the lowest energy in the terrace's middle less the lowest at the step, so a positive one means that the guest gathers at steps. The ratio of occupancies is the Boltzmann factor of that alone, for dilute guests in equilibrium. The change in the step's energy is for moving one guest from the terraces to each 7.6 Å of step. Distances are PBEsol's, with the edge and the terrace's plane taken at the unrelaxed sites, and neighbours' coordinates are along the step, across it towards the lower terrace, and up from the terrace. A change in the work function is from the clean slab's, is converged only to about 0.04 eV, and is left out where a run's density hadn't settled enough for that.", "known_errors": "This method missed our check against 30 observations of whether a guest gathers at steps, which asked it to beat always guessing steps. The sign of r²SCAN+rVV10's binding was right in 27 of the 29 that it was run on, and PBEsol's and RPBE's in 28 of 30, exactly as many as by that guess. Every wrong sign was that of a binding within about 0.06 eV of zero, and r²SCAN+rVV10's for Fe in Pt compared unlike magnetic states. The test is weak: only two of the observed guests stay on terraces, several were seen as rows and not as single atoms, and it doesn't test the binding's size. Those counts are for our usual k-mesh. On a denser one, r²SCAN+rVV10's binding of S on Cu(100) goes from just under zero to 0.02 eV, which makes that sign wrong too. The cell's size is the largest numerical error that we found. In PBEsol tests of guests on Cu, Mo and Ru, terraces about 1.5 times as wide moved the binding by 0.01 to 0.12 eV, which is 5 to 40% of those over 0.1 eV. From five to seven layers, that of Cu in Mo ranged from 0.30 to 0.35 eV. From five to eight, that of In in Cu fell from 0.13 to 0.09 eV, though on a denser k-mesh only from 0.11 to 0.10. Denser meshes moved four guests' bindings by at most 0.02 eV (17%), but that of S on a thinner slab of Cu(100) from 0.03 to 0.06 eV. For 40 guests on Cu and Ag that we chose for their sensitivity to the mesh, one 1.4 times as dense each way as our usual one moved the bindings by a median of 0.03 eV and by at most 0.05 eV, and those over 0.1 eV by 4 to 30%. On Al, a mesh 1.7 times as dense each way as our usual one moved them by up to 0.05 eV, which took that of Ag from 0.25 to 0.20 eV (20%). Relaxing in each method moved those of In and O on Cu, which have no spin, by under 0.01 eV (5%). In r²SCAN+rVV10 it lowered that of Mo in Cu, whose moment differs between methods, by 0.03 eV (19%). Randomly moved starts found no lower site in four cases.", "binding_to_the_step_eV": {"r²SCAN+rVV10": 0.2, "PBEsol": 0.22, "RPBE": 0.19}, "agreement": "The methods agree on its sign, and their range is 12% of their mean.", "energies_relative_to_that_in_the_terrace_eV": {"in the edge": {"r²SCAN+rVV10": 0.2, "PBEsol": 0.5, "RPBE": 0.35}, "in the foot": {"r²SCAN+rVV10": -0.2, "PBEsol": -0.22, "RPBE": -0.19}, "added against the step": {"r²SCAN+rVV10": 0.56, "PBEsol": 1.07, "RPBE": 0.77}, "added on the terrace": {"r²SCAN+rVV10": 1.32, "PBEsol": 2.07, "RPBE": 1.49}}, "lowest_at_the_step": {"r²SCAN+rVV10": "in the foot", "PBEsol": "in the foot", "RPBE": "in the foot"}, "check_of_the_k_mesh": "On the relaxations' mesh, which is about 1.5 times as coarse each way, PBEsol's binding changes by +40 meV (18%), and its energies relative to the terrace by up to 112 meV.", "log10_of_the_ratio_of_the_best_step_site's_occupancy_to_the_best_terrace_site's": {"25 °C": {"r²SCAN+rVV10": 3.4, "PBEsol": 3.7, "RPBE": 3.3}, "200 °C": {"r²SCAN+rVV10": 2.1, "PBEsol": 2.3, "RPBE": 2.1}, "400 °C": {"r²SCAN+rVV10": 1.5, "PBEsol": 1.6, "RPBE": 1.4}}, "change_in_the_step's_energy_at_this_coverage_meV_per_ang": {"r²SCAN+rVV10": -27, "PBEsol": -29, "RPBE": -25}, "clean_step_energy_from_thicker_slabs_meV_per_ang": {"r²SCAN+rVV10": 132, "PBEsol": 125, "RPBE": 91}, "second_start_of_the_spin": "Where the guest kept a moment in r²SCAN+rVV10, that method began again from PBEsol's magnetic state, and the lower end counts. The two ends differed by up to 0.11 eV.", "sites": [{"site": 1, "place": "in the terrace", "nearest_atoms": "3 Cu beneath the surface at 2.54 to 2.55 Å and 6 Cu of the terrace at 2.54 to 2.55 Å", "above_the_terrace's_plane_ang": 0.0, "energy_relative_to_that_in_the_terrace_eV": {"r²SCAN+rVV10": 0.0, "PBEsol": 0.0, "RPBE": 0.0}, "moment_muB": {"r²SCAN+rVV10": 1.9, "PBEsol": 0.0, "RPBE": 1.7}, "neighbours_from_the_guest_ang": ["Cu -1.28 2.19 0.00", "Cu 1.28 2.19 0.00", "Cu 2.54 -0.01 0.01", "Cu -2.54 -0.01 0.01", "Cu 0.00 1.46 -2.08", "Cu -1.27 -0.74 -2.08", "Cu -1.28 -2.20 0.02", "Cu 1.27 -0.74 -2.08", "Cu 1.28 -2.20 0.02"]}, {"site": 2, "place": "in the edge", "nearest_atoms": "1 Cu of the foot at 2.53 Å, 2 Cu beneath the surface at 2.55 Å, 2 Cu of the edge at 2.57 Å and 2 Cu of the terrace at 2.59 Å", "beyond_the_edge_ang": 0.04, "above_the_edge_ang": -0.03, "energy_relative_to_that_in_the_terrace_eV": {"r²SCAN+rVV10": 0.2, "PBEsol": 0.5, "RPBE": 0.35}, "change_in_the_work_function_eV": {"PBEsol": -0.07}, "moment_muB": {"r²SCAN+rVV10": 2.8, "PBEsol": 2.1, "RPBE": 2.7}, "neighbours_from_the_guest_ang": ["Cu 0.00 1.48 -2.05", "Cu 1.26 -0.74 -2.09", "Cu -1.26 -0.74 -2.09", "Cu 2.56 -0.18 -0.07", "Cu -2.56 -0.18 -0.07", "Cu 1.26 -2.27 0.00", "Cu -1.26 -2.27 0.00"]}, {"site": 3, "place": "in the foot", "nearest_atoms": "1 Cu of the edge at 2.52 Å, 2 Cu of the foot at 2.54 Å, 2 Cu of the terrace at 2.54 Å and 5 Cu beneath the surface at 2.60 to 2.64 Å", "beyond_the_edge_ang": 1.52, "above_the_edge_ang": -1.91, "energy_relative_to_that_in_the_terrace_eV": {"r²SCAN+rVV10": -0.2, "PBEsol": -0.22, "RPBE": -0.19}, "change_in_the_work_function_eV": {"PBEsol": 0.09}, "moment_muB": {"r²SCAN+rVV10": 1.7, "PBEsol": 0.0, "RPBE": 1.6}, "neighbours_from_the_guest_ang": ["Cu 0.00 -1.68 1.87", "Cu 1.28 2.19 -0.15", "Cu -1.28 2.19 -0.15", "Cu 2.54 0.01 -0.12", "Cu -2.54 0.01 -0.12", "Cu 1.27 -2.26 -0.20", "Cu -1.27 -2.26 -0.20", "Cu 0.00 1.40 -2.21", "Cu 1.26 -0.78 -2.19", "Cu -1.26 -0.78 -2.19"]}, {"site": 4, "place": "added against the step", "nearest_atoms": "2 Cu of the foot at 2.52 Å, 1 Cu of the terrace at 2.54 Å and 2 Cu of the edge at 2.58 Å", "beyond_the_edge_ang": 2.18, "above_the_edge_ang": -0.04, "energy_relative_to_that_in_the_terrace_eV": {"r²SCAN+rVV10": 0.56, "PBEsol": 1.07, "RPBE": 0.77}, "change_in_the_work_function_eV": {"PBEsol": -0.3}, "moment_muB": {"r²SCAN+rVV10": 3.2, "PBEsol": 2.8, "RPBE": 3.2}, "neighbours_from_the_guest_ang": ["Cu 1.31 -0.68 -2.04", "Cu -1.31 -0.68 -2.04", "Cu 0.00 1.51 -2.04", "Cu 1.27 -2.24 -0.05", "Cu -1.27 -2.24 -0.05"]}, {"site": 5, "place": "added on the terrace, in an fcc hollow", "nearest_atoms": "3 Cu of the terrace at 2.50 to 2.52 Å", "above_the_terrace's_plane_ang": 1.94, "energy_relative_to_that_in_the_terrace_eV": {"r²SCAN+rVV10": 1.32, "PBEsol": 2.07, "RPBE": 1.49}, "change_in_the_work_function_eV": {"PBEsol": -0.66}, "moment_muB": {"r²SCAN+rVV10": 3.7, "PBEsol": 3.4, "RPBE": 3.6}, "neighbours_from_the_guest_ang": ["Cu -1.31 -0.71 -2.01", "Cu 1.31 -0.71 -2.01", "Cu 0.00 1.51 -2.01"]}, {"site": 6, "place": "added on the terrace, in an hcp hollow", "nearest_atoms": "3 Cu of the terrace at 2.50 to 2.51 Å", "above_the_terrace's_plane_ang": 1.94, "energy_above_this_place's_lowest_in_the_relaxations_eV": {"PBEsol": 0.02}, "moment_muB": {"PBEsol": 3.4}}], "clean_slab_in_PBEsol": {"work_function_eV": 4.79, "atom_of_the_terrace": {"neighbours_within_3.0_ang": 9, "filled_d_states'_centre_relative_to_the_Fermi_level_eV": -2.6}, "atom_of_the_foot": {"neighbours_within_3.0_ang": 10, "filled_d_states'_centre_relative_to_the_Fermi_level_eV": -2.67}, "atom_of_the_edge": {"neighbours_within_3.0_ang": 7, "filled_d_states'_centre_relative_to_the_Fermi_level_eV": -2.42}}, "bulk_lattices_ang": {"r²SCAN+rVV10": {"a": 3.571}, "PBEsol": {"a": 3.57}, "RPBE": {"a": 3.677}}, "doubts": ["Some of these results are doubtful; see the notes after them."], "notes_on_the_results": {"doubts": ["The single points leave forces of up to 0.77 eV/Å in r²SCAN+rVV10, so relaxing further in that method would change the energy more than usual.", "In r²SCAN+rVV10 the guest's moment differs by up to 1.7 μB from that with which its site was relaxed, so the structure may not suit that state.", "In RPBE the guest's moment differs by up to 1.6 μB from that with which its site was relaxed, so the structure may not suit that state.", "r²SCAN+rVV10 has several electronic states of this guest, and may have a lower one that neither start found."]}, "run_times": ["r²SCAN+rVV10 fit of a bulk lattice, in VASP (1 atoms): 269 s on 16 vCPUs (AMD EPYC).", "PBEsol fit of a bulk lattice, in VASP (1 atoms): 50 s on 16 vCPUs (AMD EPYC).", "RPBE fit of a bulk lattice, in VASP (1 atoms): 55 s on 16 vCPUs (AMD EPYC).", "PBEsol relaxation of a slab, in VASP (28 atoms): 550 s on 16 vCPUs (AMD EPYC).", "PBEsol relaxation of a slab, in VASP, 6 runs (84 to 85 atoms): 1,913 to 3,089 s each on 32 vCPUs (AMD EPYC, Intel Xeon).", "PBEsol single point of a slab, in VASP, 7 runs (84 to 85 atoms): 830 to 2,735 s each on 32 vCPUs (AMD EPYC, Intel Xeon).", "r²SCAN+rVV10 single point of a slab, in VASP, 10 runs (84 to 85 atoms): 3,124 to 5,817 s each on 32 vCPUs (AMD EPYC).", "RPBE single point of a slab, in VASP, 5 runs (84 to 85 atoms): 2,159 to 3,730 s each on 32 vCPUs (AMD EPYC, Intel Xeon)."]}